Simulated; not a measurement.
{"material": "I4/m Ti₅Te₄(110) on R-3c Ga₂O₃(01-12)", "family": "metals on semiconductors and insulators", "design": {"substrate": "Ga2O3 R-3c", "film": "Ti5Te4", "fit": 1}, "method": "One abrupt interface between two stoichiometric slabs in vacuum, at 0 K, with the film strained to the substrate. Indices are on the axes of each space group's standard setting. Each crystal was relaxed beforehand in r²SCAN+rVV10 in VASP. The learned potential PET-MAD ranked its faces and endings, and with D3 chose the arrangement, and but for magnetic metals and some other magnets set the film's thinning and inner displacements and each slab's far face, which DFT holds as they are. r²SCAN+rVV10 in our DFT code (PAW, 480 eV, dipole correction) relaxed up to 6 Å on each side of the interface, and the same atoms of each slab alone, for up to three pairs of endings. The values are those of the pair with the highest work of separation less the cost of its two cuts, which is the potential's less what the bare slabs gain in DFT. Band edges are those of the unstrained bulk crystals in HSE06, plus any spin–orbit shift from r²SCAN in VASP, lined up by the atoms' potentials in each slab's middle, and followed to the interface along any field there.", "check_against_measurements": {"summary": "The barriers were compared with published measurements on 249 pairs, whatever face was measured and with a pair's two barriers related by its measured gap, and were 0.45 eV off for electrons and 0.53 for holes (root mean square), with the largest misses on wide gaps. Their differences between two substrates under one metal beat predicting none, though for electrons only narrowly without the gaps of over 5 eV, but those between two metals on one substrate didn't: they were 0.44 eV off against 0.38, though 70% of those measured at 0.2 eV or more had the right sign. The works were compared with those of 62 pairs, mostly from liquid drops on ceramics or glass and then raised by 28% (the median by which the solid metals' calculated surface energies exceed their liquids' measured surface tensions), and were 0.76 J/m² too high on average, most of all on nitrides, SiC and diamond, and their differences were worse than predicting none (1.04 against 0.54 J/m²). The dipole is unchecked. Where two metals' barriers were calculated to differ by 0.65 eV or more, the measured difference was typically a third of that, so a ranking of metals is the calculation's, and may not hold in real contacts. The 25 electron barriers that were calculated at 0.6 eV or less, with 1.5 eV or more for holes, were 0.5 eV too low on average. About a fifth of the library was added after this comparison: most of its magnets, ordered alloys and semimetals, every crystal of over 24 atoms, and those with Pr, Nd or a noble gas. Eleven electron barriers with those metals, seven of them Cr's, were then 0.77 eV off, or 0.43 without Cr on BN, which was 2.2 eV too low. Three more were stopped unfinished.", "properties": {"electron barrier": {"bar": "missed, with an error in a change of substrate of 0.63 eV, against a bar of 0.40 and 1.31 for predicting no change", "least_change_taken_as_resolved": "0.65 eV"}, "hole barrier": {"bar": "missed, with an error in a change of substrate of 0.80 eV, against a bar of 0.40 and 1.71 for predicting no change", "least_change_taken_as_resolved": "0.8 eV"}}, "failed": {"a barrier's change between two metals on one substrate": "an error of 0.44 eV, against a bar of 0.40 and 0.38 for predicting no change", "work of separation": "an error in a change of 1.04 J/m², against a bar of 0.45 and 0.54 for predicting no change"}}, "known_limit": "Against measurements of liquid metals on crystals with a gap, this method's works of separation did worse than predicting no change. They are those of ideal, clean faces, and can be many times the measured ones, above all on diamond, SiC and nitrides. Our DFT code often warns that a k-mesh, which is shifted off Γ, lacks the crystal's symmetry. For 107 bulk crystals with that warning, the HSE06 gaps were within 0.1 eV of VASP's. Its effect on the slabs is untested.", "warnings": ["Nothing tests how far the two crystals would react in time, or whether this interface could be grown. Other faces, endings or oxygen contents can give very different values."], "caution": "Some of these results are doubtful; see the notes after them.", "substrate": {"formula": "Ga2O3", "space_group": "R-3c", "lattice_lengths_A": [4.985, 4.985, 13.421], "face": "(01-12)", "cells_in_the_ending": 1, "outer_planes_before_relaxing": "O₂, Ga₂ at 0.3 Å, O₂ at 1.1 Å, Ga₂ at 1.9 Å", "on_the_relaxed_bare_face": "each element's outermost atom lies at a depth of 0.0 Å for O and 0.4 Å for Ga", "hse06_gap_eV": 4.63, "r2scan_rvv10_gap_without_spin_orbit_coupling_eV": 3.53, "spin_orbit_coupling_included": true, "bare_ionisation_energy_eV": 8.15, "bare_electron_affinity_eV": 3.51}, "film": {"formula": "Ti5Te4", "space_group": "I4/m", "lattice_lengths_A": [10.152, 10.152, 3.738], "face": "(110)", "cells_in_the_ending": 1, "outer_planes_before_relaxing": "TiTe, Te at 0.8 Å, Ti at 2.0 Å, Ti at 2.4 Å", "on_the_relaxed_bare_face": "each element's outermost atom lies at a depth of 0.0 Å for Te and 0.5 Å for Ti", "note": "The lattice lengths are the unstrained crystal's, and the bare levels the strained film's.", "bare_work_function_eV": 3.79}, "fit": "3 cells of Ti₅Te₄(110) on 3 of Ga₂O₃(01-12), with [1-1-1] along [20-2-1], in 79.6 Å² and 204 atoms; the film is strained by +0.8% and −1.9% in the plane and +0.5% along its normal", "values": {"electron_barrier_eV": 0.28, "hole_barrier_eV": 4.35, "work_of_separation_J_per_m2": 0.96, "shortest_distance_across_A": 1.84, "interface_dipole_eV": -0.01}, "standard_errors": {"electron_barrier_eV": 0.2, "hole_barrier_eV": 0.2, "interface_dipole_eV": 0.2}, "definitions": {"electron_barrier_eV": "The substrate's conduction edge less the Fermi level.", "hole_barrier_eV": "The Fermi level less the substrate's valence edge.", "work_of_separation_J_per_m2": "The energy to part the interface into two relaxed slabs, with the film still strained.", "shortest_distance_across_A": "The shortest distance between an atom of the substrate and one of the film.", "interface_dipole_eV": "How far joining raises the film's levels against the substrate's, from where a common vacuum level puts them.", "standard_errors": "Rough allowances for tied endings, a field in a slab, charge in r²SCAN's bands or a semimetal's gap on the k-mesh. They aren't statistical, and leave out the method's own error."}, "search": ["the learned potential PET-MAD, with D3's dispersion, relaxed 32 placings, and has a work of separation of 1.25 J/m² for this one", "Ga₂O₃ ends, before relaxing and in one cell of its face, in O₂, Ga₂ at 0.3 Å, O₂ at 1.1 Å, Ga₂ at 1.9 Å", "Ti₅Te₄ ends, before relaxing and in one cell of its face, in TiTe, Te at 0.8 Å, Ti at 2.0 Å, Ti at 2.4 Å"], "other_endings": [], "bonding": "shortest distance across 1.84 Å (Ti–O, the film's atom first); contacts within 1.17 times their covalent radii and 0.7 Å of both atoms' shortest: Ti–O 3.8 per nm² at 1.84–1.99 Å, Ti–Ga 1.3 per nm² at 2.65 Å, Te–Ga 1.3 per nm² at 2.78 Å", "structure": {"cell_A": [[4.985, 5.32, 0.0], [-9.971, 5.32, 0.0], [0.0, 0.0, 44.8]], "symbols": "O O Ga Ga O O Ga Ga O O O O Ga Ga O O Ga Ga O O O O Ga Ga O O Ga Ga O O O O Ga Ga O O Ga Ga O O O O Ga Ga O O Ga Ga O O O O Ga Ga O O Ga Ga O O O O Ga Ga O O Ga Ga O O O O Ga Ga O O Ga Ga O O O O Ga Ga O O Ga Ga O O O O Ga Ga O O Ga Ga O O O O Ga Ga O O Ga Ga O O O O Ga Ga O O Ga Ga O O O O Ga Ga O O Ga Ga O O O O Ga Ga O O Ga Ga O O O O Ga Ga O O Ga Ga O O Te Ti Te Ti Ti Ti Te Ti Te Te Ti Te Ti Ti Ti Te Ti Te Te Ti Te Ti Ti Ti Te Ti Te Te Ti Te Ti Ti Ti Te Ti Te Te Ti Te Ti Ti Ti Te Ti Te Te Ti Te Ti Ti Ti Te Ti Te", "substrate_atoms": 150, "positions_from_the_learned_potential_A": [[-4.25, 8.84, 6.76], [-3.22, 6.18, 6.76], [-2.67, 7.96, 7.18], [-4.81, 5.3, 7.18], [-0.96, 6.75, 7.75], [-6.52, 4.09, 7.75], [-5.03, 2.93, 8.56], [-2.45, 5.59, 8.56], [-3.27, 7.51, 8.99], [-4.2, 10.17, 8.99], [-1.72, 5.75, 10.34], [-5.75, 3.09, 10.34], [-4.98, 4.99, 10.71], [-2.49, 7.65, 10.72], [-3.47, 9.11, 11.47], [-4.01, 6.45, 11.47], [-7.48, 5.26, 12.24], [-0.0, 7.92, 12.24], [-5.74, 4.5, 12.57], [-1.74, 7.16, 12.57], [-4.23, 8.08, 14.0], [-3.25, 5.42, 14.0], [-2.49, 7.32, 14.34], [-4.99, 4.66, 14.34], [-0.98, 6.13, 15.1], [-6.5, 3.47, 15.1], [-0.0, 7.6, 15.87], [-7.48, 4.94, 15.87], [-3.25, 6.84, 16.21], [-4.23, 9.5, 16.21], [-6.72, 5.1, 17.63], [-0.76, 7.76, 17.63], [-4.99, 4.33, 17.97], [-2.49, 6.99, 17.97], [-3.47, 8.44, 18.76], [-4.0, 5.77, 18.77], [-7.48, 4.61, 19.47], [0.02, 7.28, 19.48], [-5.76, 3.82, 19.91], [-1.7, 6.49, 19.84], [-4.18, 7.34, 21.25], [-8.28, 4.72, 21.21], [-2.44, 6.64, 21.54], [-4.98, 4.04, 21.62], [-1.11, 5.44, 22.53], [-1.68, 8.06, 22.59], [-0.06, 7.11, 23.14], [-7.66, 4.37, 23.04], [-3.45, 6.14, 23.91], [-4.35, 8.82, 23.46], [0.73, 3.52, 6.76], [-8.21, 6.18, 6.76], [2.32, 2.64, 7.18], [-9.79, 5.3, 7.18], [-5.94, 6.75, 7.75], [3.45, 4.09, 7.75], [-5.03, 8.25, 8.56], [-7.43, 5.59, 8.56], [1.71, 2.19, 8.99], [0.78, 4.85, 8.99], [-6.71, 5.75, 10.34], [-5.75, 8.41, 10.34], [-4.98, 10.3, 10.71], [-7.48, 7.65, 10.72], [1.51, 3.79, 11.47], [0.98, 1.13, 11.47], [2.49, 5.26, 12.24], [-4.99, 7.92, 12.24], [-5.74, 9.82, 12.57], [-6.72, 7.16, 12.57], [0.76, 2.76, 14.0], [-8.23, 5.42, 14.0], [-7.48, 7.32, 14.34], [-4.99, 9.98, 14.34], [-5.97, 6.13, 15.1], [-6.5, 8.79, 15.1], [-4.99, 7.6, 15.87], [2.49, 4.94, 15.87], [-8.23, 6.84, 16.21], [0.76, 4.18, 16.21], [3.25, 5.1, 17.63], [-5.74, 7.76, 17.63], [-4.99, 9.65, 17.97], [-7.48, 6.99, 17.97], [1.5, 3.14, 18.75], [-9.0, 5.8, 18.76], [2.48, 4.62, 19.45], [-4.99, 7.25, 19.46], [-5.77, 9.14, 19.83], [-6.72, 6.5, 19.88], [0.73, 2.15, 21.24], [1.76, 4.82, 21.21], [-7.5, 6.72, 21.62], [-5.02, 9.32, 21.51], [-6.01, 5.43, 22.42], [-6.39, 8.07, 22.4], [-4.92, 6.91, 23.0], [3.68, 4.02, 23.92], [-8.27, 6.15, 23.38], [0.57, 3.47, 23.4], [-4.25, 3.52, 6.76], [1.76, 6.18, 6.76], [-2.67, 2.64, 7.18], [0.18, 5.3, 7.18], [-0.96, 1.43, 7.75], [-1.53, 4.09, 7.75], [-0.04, 2.93, 8.56], [2.54, 5.59, 8.56], [-3.27, 2.19, 8.99], [-4.2, 4.85, 8.99], [3.26, 5.75, 10.34], [-0.77, 3.09, 10.34], [0.0, 4.99, 10.71], [-2.49, 2.33, 10.72], [-3.47, 3.79, 11.47], [0.98, 6.45, 11.47], [-2.49, 5.26, 12.24], [-0.0, 2.6, 12.24], [-0.76, 4.5, 12.57], [-1.74, 1.84, 12.57], [-4.23, 2.76, 14.0], [1.74, 5.42, 14.0], [-2.49, 2.0, 14.34], [-0.0, 4.66, 14.34], [-0.98, 0.81, 15.1], [-1.51, 3.47, 15.1], [-0.0, 2.28, 15.87], [-2.49, 4.94, 15.87], [1.74, 6.84, 16.21], [-4.23, 4.18, 16.21], [-1.74, 5.1, 17.63], [-0.76, 2.44, 17.63], [-0.0, 4.33, 17.97], [-2.49, 1.67, 17.97], [-3.47, 3.13, 18.78], [0.98, 5.8, 18.73], [-2.48, 4.6, 19.48], [-0.01, 1.97, 19.47], [-0.77, 3.87, 19.92], [-1.71, 1.18, 19.87], [0.7, 7.33, 21.31], [-3.23, 4.78, 21.31], [2.46, 6.53, 21.59], [0.1, 4.12, 21.6], [4.01, 5.4, 22.54], [-1.67, 2.57, 22.6], [0.03, 1.64, 23.01], [-2.59, 4.18, 23.14], [1.21, 6.11, 24.03], [-4.33, 3.53, 23.39], [-2.88, 7.46, 38.04], [-5.45, 6.63, 37.54], [-4.73, 3.99, 37.26], [-0.91, 7.15, 36.04], [-6.93, 7.87, 35.55], [-6.3, 5.06, 35.19], [-2.48, 8.2, 33.99], [-1.74, 5.58, 33.36], [-4.36, 4.68, 33.18], [-1.21, 6.57, 30.82], [-3.83, 5.67, 30.64], [-6.37, 4.83, 29.98], [-2.57, 7.96, 28.8], [-5.26, 6.94, 28.38], [-4.63, 4.14, 27.87], [-0.85, 7.22, 26.67], [-3.44, 6.42, 25.83], [-6.08, 5.61, 25.91], [0.45, 5.68, 38.04], [-2.13, 4.86, 37.54], [-1.41, 2.22, 37.26], [2.42, 5.37, 36.04], [-3.6, 6.1, 35.55], [-2.97, 3.28, 35.19], [0.85, 6.42, 33.99], [1.58, 3.81, 33.36], [-1.03, 2.91, 33.18], [2.11, 4.8, 30.82], [-0.5, 3.9, 30.64], [-3.13, 3.11, 30.0], [0.61, 6.26, 28.86], [-2.01, 5.24, 28.42], [-1.32, 2.45, 28.06], [2.48, 5.56, 27.02], [1.2, 4.48, 24.77], [-2.51, 3.84, 26.0], [-6.2, 9.23, 38.04], [1.19, 3.09, 37.54], [-8.05, 5.76, 37.26], [-4.23, 8.92, 36.04], [-0.28, 4.32, 35.55], [0.35, 1.51, 35.19], [4.17, 4.65, 33.99], [-5.07, 7.35, 33.36], [-7.68, 6.45, 33.18], [-4.54, 8.35, 30.82], [-7.15, 7.45, 30.64], [0.25, 1.29, 30.03], [-5.84, 9.69, 28.84], [1.39, 3.39, 28.47], [-7.95, 5.88, 27.99], [-4.12, 9.01, 26.73], [-6.77, 8.32, 26.39], [0.6, 2.01, 26.13]], "relaxed_positions_A": [[-4.25, 8.84, 6.76], [-3.22, 6.18, 6.76], [-2.67, 7.96, 7.18], [-4.81, 5.3, 7.18], [-0.96, 6.75, 7.75], [-6.52, 4.09, 7.75], [-5.03, 2.93, 8.56], [-2.45, 5.59, 8.56], [-3.27, 7.51, 8.99], [-4.2, 10.17, 8.99], [-1.72, 5.75, 10.34], [-5.75, 3.09, 10.34], [-4.98, 4.99, 10.71], [-2.49, 7.65, 10.72], [-3.47, 9.11, 11.47], [-4.01, 6.45, 11.47], [-7.48, 5.26, 12.24], [0.0, 7.92, 12.24], [-5.74, 4.5, 12.57], [-1.74, 7.16, 12.57], [-4.23, 8.08, 14.0], [-3.25, 5.42, 14.0], [-2.49, 7.32, 14.34], [-4.99, 4.66, 14.34], [-0.98, 6.13, 15.1], [-6.5, 3.47, 15.1], [0.0, 7.6, 15.87], [-7.48, 4.94, 15.87], [-3.25, 6.84, 16.21], [-4.23, 9.5, 16.21], [-6.72, 5.1, 17.63], [-0.76, 7.76, 17.63], [-4.99, 4.33, 17.97], [-2.49, 6.99, 17.97], [-3.47, 8.45, 18.72], [-4.0, 5.79, 18.73], [-7.47, 4.61, 19.47], [0.02, 7.26, 19.5], [-5.75, 3.84, 19.86], [-1.72, 6.5, 19.83], [-4.18, 7.35, 21.22], [-8.28, 4.73, 21.17], [-2.45, 6.63, 21.58], [-4.98, 4.03, 21.61], [-1.09, 5.47, 22.5], [-1.65, 8.1, 22.51], [-0.04, 7.1, 23.13], [-7.63, 4.39, 23.01], [-3.41, 6.16, 23.77], [-4.31, 8.85, 23.39], [0.73, 3.52, 6.76], [-8.21, 6.18, 6.76], [2.32, 2.64, 7.18], [-9.79, 5.3, 7.18], [-5.94, 6.75, 7.75], [3.45, 4.09, 7.75], [-5.03, 8.25, 8.56], [-7.43, 5.59, 8.56], [1.71, 2.19, 8.99], [0.78, 4.85, 8.99], [-6.71, 5.75, 10.34], [-5.75, 8.41, 10.34], [-4.98, 10.3, 10.71], [-7.48, 7.65, 10.72], [1.51, 3.79, 11.47], [0.98, 1.13, 11.47], [2.49, 5.26, 12.24], [-4.99, 7.92, 12.24], [-5.74, 9.82, 12.57], [-6.72, 7.16, 12.57], [0.76, 2.76, 14.0], [-8.23, 5.42, 14.0], [-7.48, 7.32, 14.34], [-4.99, 9.98, 14.34], [-5.97, 6.13, 15.1], [-6.5, 8.79, 15.1], [-4.99, 7.6, 15.87], [2.49, 4.94, 15.87], [-8.23, 6.84, 16.21], [0.76, 4.18, 16.21], [3.25, 5.1, 17.63], [-5.74, 7.76, 17.63], [-4.99, 9.65, 17.97], [-7.48, 6.99, 17.97], [1.5, 3.15, 18.72], [-9.0, 5.81, 18.72], [2.47, 4.62, 19.47], [-4.99, 7.25, 19.47], [-5.76, 9.15, 19.81], [-6.73, 6.52, 19.84], [0.74, 2.15, 21.22], [1.73, 4.82, 21.18], [-7.5, 6.74, 21.6], [-5.01, 9.33, 21.51], [-6.0, 5.45, 22.35], [-6.4, 8.09, 22.37], [-4.93, 6.92, 22.98], [3.71, 4.04, 23.9], [-8.25, 6.17, 23.32], [0.55, 3.5, 23.4], [-4.25, 3.52, 6.76], [1.76, 6.18, 6.76], [-2.67, 2.64, 7.18], [0.18, 5.3, 7.18], [-0.96, 1.43, 7.75], [-1.53, 4.09, 7.75], [-0.04, 2.93, 8.56], [2.54, 5.59, 8.56], [-3.27, 2.19, 8.99], [-4.2, 4.85, 8.99], [3.26, 5.75, 10.34], [-0.77, 3.09, 10.34], [0.0, 4.99, 10.71], [-2.49, 2.33, 10.72], [-3.47, 3.79, 11.47], [0.98, 6.45, 11.47], [-2.49, 5.26, 12.24], [0.0, 2.6, 12.24], [-0.76, 4.5, 12.57], [-1.74, 1.84, 12.57], [-4.23, 2.76, 14.0], [1.74, 5.42, 14.0], [-2.49, 2.0, 14.34], [0.0, 4.66, 14.34], [-0.98, 0.81, 15.1], [-1.51, 3.47, 15.1], [0.0, 2.28, 15.87], [-2.49, 4.94, 15.87], [1.74, 6.84, 16.21], [-4.23, 4.18, 16.21], [-1.74, 5.1, 17.63], [-0.76, 2.44, 17.63], [0.0, 4.33, 17.97], [-2.49, 1.67, 17.97], [-3.47, 3.14, 18.75], [0.97, 5.82, 18.69], [-2.49, 4.6, 19.51], [-0.02, 1.96, 19.49], [-0.76, 3.87, 19.89], [-1.73, 1.18, 19.86], [0.71, 7.35, 21.27], [-3.24, 4.78, 21.28], [2.45, 6.51, 21.66], [0.08, 4.11, 21.62], [4.01, 5.44, 22.52], [-1.65, 2.63, 22.52], [0.04, 1.68, 23.04], [-2.58, 4.2, 23.18], [1.35, 6.07, 23.81], [-4.33, 3.52, 23.36], [-2.88, 7.41, 37.98], [-5.45, 6.59, 37.48], [-4.73, 3.94, 37.2], [-0.91, 7.1, 35.98], [-6.92, 7.82, 35.49], [-6.29, 5.01, 35.13], [-2.48, 8.15, 33.93], [-1.74, 5.54, 33.3], [-4.36, 4.64, 33.12], [-1.21, 6.53, 30.76], [-3.83, 5.63, 30.58], [-6.37, 4.81, 29.9], [-2.56, 7.92, 28.73], [-5.19, 6.87, 28.3], [-4.66, 4.12, 27.78], [-0.85, 7.19, 26.58], [-3.45, 6.47, 25.74], [-6.06, 5.58, 25.84], [0.45, 5.64, 37.98], [-2.13, 4.81, 37.48], [-1.4, 2.17, 37.2], [2.42, 5.33, 35.98], [-3.6, 6.05, 35.49], [-2.97, 3.24, 35.13], [0.85, 6.38, 33.93], [1.58, 3.76, 33.3], [-1.03, 2.86, 33.12], [2.11, 4.76, 30.76], [-0.5, 3.86, 30.58], [-3.13, 3.08, 29.9], [0.61, 6.21, 28.77], [-2.02, 5.23, 28.3], [-1.31, 2.48, 27.95], [2.53, 5.55, 26.96], [1.14, 4.54, 24.8], [-2.55, 3.85, 25.93], [-6.2, 9.19, 37.98], [1.19, 3.04, 37.48], [-8.05, 5.72, 37.2], [-4.23, 8.87, 35.98], [-0.28, 4.28, 35.49], [0.35, 1.46, 35.13], [4.17, 4.61, 33.93], [-5.07, 7.31, 33.3], [-7.68, 6.41, 33.12], [-4.54, 8.3, 30.76], [-7.15, 7.4, 30.58], [0.26, 1.26, 29.93], [-5.85, 9.64, 28.79], [1.37, 3.39, 28.37], [-7.93, 5.86, 27.9], [-4.12, 8.99, 26.69], [-6.77, 8.29, 26.27], [0.6, 1.98, 26.05]], "largest_force_eV_per_A": 0.068}, "notes_on_the_results": {"warnings": ["The Fermi level has reached r²SCAN's own conduction band, whose carriers hold it back, so the barriers are less sure. The edges are read just behind the relaxed atoms.", "The joined cell has rearranged, moving an atom of Ga in Ga₂O₃ by 1.5 Å and an atom of Ti in Ti₅Te₄ by 1.8 Å, and another search could end elsewhere.", "The crystals have begun to react or mix, and the values include that. These atoms have lost at least half of their shortest bonds to their own crystal, and are bonded to the other: 1 Ti of Ti₅Te₄ (from Ti to O)."]}, "run_times": ["structure search with the learned potential PET-MAD and D3 (204 atoms): 646 s on 16 vCPUs (AMD EPYC).", "r²SCAN+rVV10 potentials and edges of a bulk crystal in our DFT code (10 atoms): 5 s on 16 vCPUs (AMD EPYC).", "HSE06 band edges of a bulk crystal in our DFT code (10 atoms): 7 s on 16 vCPUs (AMD EPYC).", "r²SCAN+rVV10 relaxation of a slab in our DFT code, 3 runs (54 to 204 atoms): 48 to 744 s each on 16 vCPUs (AMD EPYC).", "r²SCAN+rVV10 single point of a slab in our DFT code (204 atoms): 420 s on 60 vCPUs (Intel Xeon).", "r²SCAN+rVV10 single point of a slab in our DFT code, 2 runs (54 to 150 atoms): 43 to 231 s each on 16 vCPUs (AMD EPYC)."]}